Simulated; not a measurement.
{"film": "amorphous In–Ga–Zn oxide (In:Ga:Zn = 5:1:6)", "defect": "one H in an oxygen vacancy", "series": "Single H atoms in oxygen vacancies in amorphous In–Ga–Zn oxide (In:Ga:Zn = 5:1:6), from site to site", "method": "Plane-wave PAW DFT in our DFT code, at the one k-point (¼, ¼, ¼) and at the film's own fixed lattice. r²SCAN found the structures, with the middle of a smooth cutoff at 330 eV in the searches and then at 540 eV. HSE06, DD-PBE0 and HISS are single points at those structures, at 510 eV. DD-PBE0 has 1/ε∞ = 0.256 of exact exchange, by the film's calculated ε∞, and HISS is a double range-separated hybrid. An even number of electrons was relaxed without spin, and then tested for a lower magnetic state in r²SCAN, but in the hybrids only at saddles with a narrow gap. \"HSE06, relaxed\" is no single point, but has each structure converged again in HSE06. At each charge DFT relaxed starting structures about the site, and for a full shell that stayed there a learned potential proposed more. The lowest form at the site was taken, which needn't be the lowest in the cell. Where hops were searched, it then settled, step by step, into any lower minimum that it reaches with its electrons kept, either over less than 0.2 eV or, if that minimum is no hop away, by a way no higher than its lowest hop. Values are for the settled form unless they say otherwise. Only forms with the H on metal were searched, and a hydroxyl beside trapped electrons may lie lower. Further electrons count as the defect's if a metal within 4.2 Å of the H has a good share of them, so their trap may be a new bond beside it. Some starts at −1 moved metals or an O by 1 to 3 Å to make room for one, and how fast such a form arises is unknown. The learned potential followed up only the first round of those starts, and only where that gave a new or lower form. A hop moves an O or H by over 1.5 Å to another site, or changes what an H is bonded to. It keeps any trapped electrons at every minimum and saddle on its way, and in r²SCAN has a barrier back of at least 0.15 eV. Its barrier is r²SCAN's highest saddle over the start, with no zero-point energy or correction for images. Where it has several, those within 0.1 eV of that one were tested too, and some lower ones, as where its prefactor is large. Its rate adds the waiting time over any of them that lengthens the wait by a quarter or more in some method. An untested one may still be the slowest. A rate is along that one way, and counts no time in any minimum but the start. A hop's end may fall further. A single hop may be undone, so these aren't the activation energies of diffusion. Climbing-image nudged elastic bands (NEBs) ran towards the likeliest neighbouring minima. A saddle was sought at each hump, and any that converged was relaxed down both sides, until saddles, or NEBs with no hump, joined the two ends, or a few rounds had run. The lowest hops found are given, with each sort of end in turn. Rates are from harmonic transition-state theory with quantum modes and no thermal expansion, times Skodje and Truhlar's tunnelling factor for a parabolic barrier. A prefactor is one saddle's rate divided by exp(−barrier/kT), so it includes the zero-point energy, which the barrier leaves out. Every method's rate has r²SCAN's prefactor, in which any other mode within 15 cm⁻¹ of zero counts as 15. The modes are the whole cell's, at the lower cutoff. Structures and charges are r²SCAN's. In, Ga and Zn count as bonded to O within 2.65, 2.35 and 2.5 Å, and to H within 2.45, 2.2 and 2.25. A bond to O is broken or made if it passes that by 0.15 Å on both sides. Coordinates are in Å from the O, the vacant site, the H or the middle of two H.", "film's_making": "The film is modelled by 7 cubic, periodic and stoichiometric cells of 162 atoms, with no surface and no hydrogen of their own. A learned potential cooled each from a melt, at 10 K/ps from 1,900 to 700 K, at no pressure. 1 more of this film's cells was dropped for beginning to crystallise. r²SCAN relaxed the cells to zero pressure, though a cube keeps a shear stress of about 1 GPa, and aged them: it put a vacancy (neutral, and +2) or a proton at each O, or a hydride beside each metal atom, relaxed, undid that and relaxed again, and kept any form that was over 0.04 eV lower with no O–O or metal–metal bond. A wider search can still find lower ones. A sputtered or ALD film isn't made so, and its structure may differ.", "known_errors": "At 34 sites r²SCAN's search was repeated with twice the effort and another seed. Of their 50 lowest barriers, 37 stayed within 0.05 eV. The rest moved by a median of 24%, and three several-fold, mostly as the defect began in another form. At the full cutoff and with opposite finite differences, 12 hops' r²SCAN prefactors moved by 0.08 of a decade (root mean square; 20%), but the harmonic approximation itself wasn't tested. Converged again in cells eight times as large, in r²SCAN at the lower cutoff, 61 barriers moved by 0.10 eV (root mean square; 12% of their mean), and most where the defect rearranges the film widely. Nine more had saddles whose filled level lay over r²SCAN's conduction edge or within 0.3 eV of it, and at least four of those ionised. Even with their electrons kept at the defect, the nine fell by 25% on average (17% in HSE06 at those structures), and two by over 75%. At the same structures, 31 r²SCAN barriers differed in VASP by 0.05 eV (root mean square; 6%). Against the RPA at the same structures, 36 barriers of defects with H were on average 12% lower in r²SCAN, and 7 to 8% in HSE06 and DD-PBE0, while HISS's scattered by 12%. For 24 of bare vacancies, the root mean square difference was 5% in HSE06 and DD-PBE0, 10% in r²SCAN and 14% in HISS.", "lab_check": "We found no measured barrier or rate that is known to be this defect's, so these values are unchecked. Models of films' anneals and transistors' drift that were built on like calculations have missed their tests against measurements.", "cell": {"atoms": "In30 Ga6 Zn36 O90", "side_Å": 12.75, "film's_density_g/cm³": 6.14}, "site": "cell 4, site 151 (InGaZn), an O that was chosen at random, apart from its cell's others, but its defect then led to a lower form of the cell, in which it needn't be a typical one", "charges": [{"charge": "+1", "start": {"vacant_O_site_in_the_perfect_film": {"its_metals_(and_how_many_O_each_has)": "Ga at 1.80 Å (4 O), In at 2.05 Å (5 O), Zn at 2.06 Å (4 O)", "Bader_charge_e": -1.29, "electron's_potential_energy_over_the_mean_at_O_eV": 0.12}, "hydrogen_is": "H on metal", "hydrogen": [{"nearest_O_Å": 2.746, "its_metals": "Ga at 1.65 Å (3 O), In at 1.89 Å (4 O)", "Bader_charge_e": -0.43}]}, "search": "36 relaxations at neighbouring places, 15 NEBs and 18 saddles", "hops": [{"hop": "from H on metal to a hydroxyl", "saddles_on_the_way": 1, "H_moves_Å": [2.83], "film's_change": {"furthest_move": "O by 0.65 Å", "move_over_0.5_Å": "1 O and 1 In"}, "saddle": {"its_unstable_mode_moves_most": "H", "hydrogen": [{"nearest_O_Å": 1.579, "its_metals": "Ga at 1.85 Å (3 O), In at 1.91 Å (3 O)", "Bader_charge_e": -0.13}], "atoms_within_3.5_Å_of_the_moving_H_xyz": "H 0.00 0.00 0.00; O -0.31 -1.54 0.11; Ga 1.06 1.21 -0.93; In -0.50 1.09 1.49; Zn -0.38 -1.41 -1.91; O 0.75 0.22 -2.44; Zn -2.35 -1.31 0.18; O 2.65 0.75 -0.12; O -2.32 0.09 1.65; O 1.09 0.46 2.62; O -2.28 -1.03 -1.80; Zn 2.67 -0.02 1.68; In 0.44 -3.17 1.21", "imaginary_wavenumber_cm⁻¹": 1060}, "end": {"hydrogen_is": "a hydroxyl", "hydrogen": [{"nearest_O_Å": 0.989, "next_O_Å": 1.87, "between_those_O_Å": 2.85, "nearest_O's_metals": "In at 2.15 Å (5 O), Zn at 2.16 Å (4 O), Zn at 2.20 Å (4 O)", "Bader_charge_e": 0.59}], "trapped_electrons": {"of_the_highest_filled_level": "In with 3 O has 16% (and gains 0.61 e), Ga with 3 O has 15% (and gains 0.56 e)", "closest_of_those_metals": "In–Ga at 2.58 Å, against 3.19 in the perfect film"}}, "end_over_the_start_eV": {"r²SCAN": -0.78, "HSE06": -0.89, "DD-PBE0": -0.89, "HISS": -0.84, "HSE06, relaxed": -0.89}, "barrier_eV": {"r²SCAN": 1.01, "HSE06": 1.05, "DD-PBE0": 1.06, "HISS": 1.22, "HSE06, relaxed": 1.05}, "barrier's_range_across_methods": {"eV": 0.21, "percent_of_their_mean": 20}, "repeats": [{"method": "Exact exchange with RPA correlation in our DFT code, on r²SCAN's orbitals, with a screening cutoff of 200 eV and at the same k-point and structures. The program warns of so coarse a mesh, but in one InGaZnO₄ cell a 2×2×2 one moved a level and two barriers by under 0.01 eV (about 1% of a barrier).", "barrier_eV": 1.14}], "zero-point_change_eV": -0.07, "rates": {"100 °C": {"prefactor_THz": 57.0, "log10_of_the_rate_per_second": {"r²SCAN": 0.1, "HSE06": -0.4, "DD-PBE0": -0.6, "HISS": -2.8, "HSE06, relaxed": -0.5}, "range_in_decades": 2.9, "H's_rate_over_D's": 2.9}, "250 °C": {"prefactor_THz": 25.0, "log10_of_the_rate_per_second": {"r²SCAN": 3.6, "HSE06": 3.3, "DD-PBE0": 3.2, "HISS": 1.6, "HSE06, relaxed": 3.2}, "range_in_decades": 2.0, "H's_rate_over_D's": 2.0}, "400 °C": {"prefactor_THz": 18.0, "log10_of_the_rate_per_second": {"r²SCAN": 5.7, "HSE06": 5.4, "DD-PBE0": 5.3, "HISS": 4.1, "HSE06, relaxed": 5.4}, "range_in_decades": 1.6, "H's_rate_over_D's": 1.7}}}, {"hop": "from H on metal to a hydroxyl", "saddles_on_the_way": 1, "H_moves_Å": [2.48], "film's_change": {"furthest_move": "O by 0.37 Å"}, "saddle": {"its_unstable_mode_moves_most": "H", "hydrogen": [{"nearest_O_Å": 1.61, "its_metals": "Ga at 1.95 Å (3 O), In at 2.12 Å (3 O)", "Bader_charge_e": -0.08}], "atoms_within_3.5_Å_of_the_moving_H_xyz": "H 0.00 0.00 0.00; O -0.87 1.36 -0.05; Ga 1.61 -0.84 -0.70; In 0.15 -1.38 1.60; Zn -0.16 2.01 1.56; O 2.30 0.83 -1.13; O 0.13 0.42 2.72; In -0.70 1.93 -2.05; O -2.16 0.23 -2.27; O 1.36 -2.00 -2.09; O -1.72 -2.26 1.88; O 3.15 -1.50 0.12", "imaginary_wavenumber_cm⁻¹": 1151}, "end": {"hydrogen_is": "a hydroxyl", "hydrogen": [{"nearest_O_Å": 0.978, "next_O_Å": 1.92, "between_those_O_Å": 2.63, "nearest_O's_metals": "Zn at 1.94 Å (4 O), In at 2.22 Å (5 O), In at 2.35 Å (6 O)", "Bader_charge_e": 0.59}], "trapped_electrons": {"of_the_highest_filled_level": "Ga with 3 O has 18% (and gains 0.60 e), In with 3 O has 16% (and gains 0.55 e)", "closest_of_those_metals": "Ga–In at 2.58 Å, against 3.19 in the perfect film"}}, "end_over_the_start_eV": {"r²SCAN": -0.59, "HSE06": -0.69, "DD-PBE0": -0.69, "HISS": -0.59, "HSE06, relaxed": -0.7}, "barrier_eV": {"r²SCAN": 1.15, "HSE06": 1.23, "DD-PBE0": 1.25, "HISS": 1.5, "HSE06, relaxed": 1.21}, "barrier's_range_across_methods": {"eV": 0.35, "percent_of_their_mean": 27}, "zero-point_change_eV": -0.12, "rates": {"100 °C": {"prefactor_THz": 1200.0, "log10_of_the_rate_per_second": {"r²SCAN": -0.5, "HSE06": -1.5, "DD-PBE0": -1.7, "HISS": -5.2, "HSE06, relaxed": -1.3}, "range_in_decades": 4.7, "H's_rate_over_D's": 3.7}, "250 °C": {"prefactor_THz": 380.0, "log10_of_the_rate_per_second": {"r²SCAN": 3.5, "HSE06": 2.8, "DD-PBE0": 2.6, "HISS": 0.1, "HSE06, relaxed": 2.9}, "range_in_decades": 3.3, "H's_rate_over_D's": 2.3}, "400 °C": {"prefactor_THz": 230.0, "log10_of_the_rate_per_second": {"r²SCAN": 5.7, "HSE06": 5.2, "DD-PBE0": 5.0, "HISS": 3.1, "HSE06, relaxed": 5.3}, "range_in_decades": 2.6, "H's_rate_over_D's": 1.9}}}, {"hop": "H moves among the metals", "saddles_on_the_way": 1, "H_moves_Å": [3.21], "film's_change": {"furthest_move": "O by 2.19 Å", "move_over_0.5_Å": "2 O and 1 Zn", "bonds_broken": "1 In–O and 3 Zn–O", "bonds_made": "1 Ga–O"}, "saddle": {"its_unstable_mode_moves_most": "H", "hydrogen": [{"nearest_O_Å": 2.578, "its_metals": "In at 1.74 Å (3 O)", "Bader_charge_e": -0.33}], "atoms_within_3.5_Å_of_the_moving_H_xyz": "H 0.00 0.00 0.00; In 0.88 -1.51 0.07; Zn 1.29 2.06 -0.65; O 2.43 0.53 -0.69; O -1.13 -2.40 0.38; O -0.18 2.18 -1.74; Zn -2.88 -1.49 -0.04; O 2.52 -1.76 1.25; Zn 0.02 0.76 3.25; O -1.80 1.03 2.69; O -2.54 -1.25 -1.99", "imaginary_wavenumber_cm⁻¹": 140}, "end": {"hydrogen_is": "H on metal", "hydrogen": [{"nearest_O_Å": 2.703, "its_metals": "Zn at 1.61 Å (3 O), In at 1.94 Å (4 O)", "Bader_charge_e": -0.45}]}, "end_over_the_start_eV": {"r²SCAN": 0.44, "HSE06": 0.44, "DD-PBE0": 0.44, "HISS": 0.37, "HSE06, relaxed": 0.44}, "barrier_eV": {"r²SCAN": 1.69, "HSE06": 1.73, "DD-PBE0": 1.72, "HISS": 1.71, "HSE06, relaxed": 1.72}, "barrier's_range_across_methods": {"eV": 0.03, "percent_of_their_mean": 2}, "zero-point_change_eV": -0.01, "rates": {"100 °C": {"prefactor_THz": 14.0, "log10_of_the_rate_per_second": {"r²SCAN": -9.7, "HSE06": -10.2, "DD-PBE0": -10.1, "HISS": -9.9, "HSE06, relaxed": -10.1}, "range_in_decades": 0.5, "H's_rate_over_D's": 1.5}, "250 °C": {"prefactor_THz": 14.0, "log10_of_the_rate_per_second": {"r²SCAN": -3.2, "HSE06": -3.5, "DD-PBE0": -3.5, "HISS": -3.3, "HSE06, relaxed": -3.5}, "range_in_decades": 0.3, "H's_rate_over_D's": 1.4}, "400 °C": {"prefactor_THz": 14.0, "log10_of_the_rate_per_second": {"r²SCAN": 0.5, "HSE06": 0.2, "DD-PBE0": 0.2, "HISS": 0.4, "HSE06, relaxed": 0.2}, "range_in_decades": 0.3, "H's_rate_over_D's": 1.3}}}]}], "note_on_the_runs": "A run of rough relaxations has up to four, with the time of all and the steps of the longest.", "run_times": ["rough r²SCAN relaxations of a search, in our DFT code, 29 runs (162 atoms): 181 to 565 s each on 8 vCPUs (AMD EPYC, Intel Xeon).", "rough r²SCAN bands, with their saddles and descents, in our DFT code, 86 runs (162 atoms): 72 to 3,003 s each on 8 vCPUs (AMD EPYC, Intel Xeon).", "rough r²SCAN relaxations of a search, in our DFT code, 13 runs (162 atoms): 367 to 1,183 s each on 4 vCPUs (AMD EPYC, Intel Xeon).", "rough r²SCAN bands, with their saddles and descents, in our DFT code, 15 runs (162 atoms): 628 to 3,463 s each on 4 vCPUs (AMD EPYC, Intel Xeon).", "r²SCAN saddle search and single point, in our DFT code, 3 runs (162 atoms): 186 s each on 8 vCPUs (AMD EPYC).", "single points in HSE06, DD-PBE0, HISS, with the search for lower states, in our DFT code, 6 runs (162 atoms): 39 to 43 s each on one H100.", "HSE06 saddle search and single point, in our DFT code, 3 runs (162 atoms): 30 to 45 s each on one H100.", "r²SCAN relaxation and single point, in our DFT code, 3 runs (162 atoms): 172 to 212 s each on 8 vCPUs (AMD EPYC).", "HSE06 relaxation and single point, in our DFT code, 3 runs (162 atoms): 22 to 26 s each on one H100.", "the whole cell's rough r²SCAN force constants, by finite differences, in our DFT code, 4 runs (162 atoms): 177 to 215 s each on one H100.", "single point with r²SCAN, then the RPA, in our DFT code, 2 runs (162 atoms): 88 to 96 s each on one H100."]}